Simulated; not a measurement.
{"material": "P-3m1 SrMg₂Sb₂(10-11) on P2₁/c Bi₂O₃(010)", "family": "junctions of semiconductors and insulators", "design": {"substrate": "Bi2O3", "film": "SrMg2Sb2", "fit": 1}, "method": "One abrupt interface between two stoichiometric slabs in vacuum, at 0 K, with the film strained to the substrate. Indices are on the axes of each space group's standard setting. Each crystal was relaxed beforehand in r²SCAN+rVV10 in VASP. The learned potential PET-MAD ranked its faces and endings, and with D3 chose the arrangement, and but for magnetic metals and some other magnets set the film's thinning and inner displacements and each slab's far face, which DFT holds as they are. r²SCAN+rVV10 in our DFT code (PAW, 480 eV, dipole correction) relaxed up to 6 Å on each side of the interface, and the same atoms of each slab alone, for up to three pairs of endings. The values are those of the pair with the highest work of separation less the cost of its two cuts, which is the potential's less what the bare slabs gain in DFT. Band edges are those of the unstrained bulk crystals in HSE06, plus any spin–orbit shift, lined up by the atoms' potentials in each slab's middle, and followed to the interface along any field there. The spin–orbit shifts of Bi₂O₃ are HSE06's own, on that build. They're how far the whole zone's edges move, against the mean potential, when the coupling is turned on. The spin–orbit shifts of SrMg₂Sb₂ are from r²SCAN in VASP.", "check_against_measurements": {"summary": "The valence offsets were compared with published measurements on 103 pairs, whatever face was measured, and the conduction offsets on 40, many of them derived from measured gaps. They were 0.91 and 0.93 eV off (root mean square). Half of the valence offsets were within 0.38 eV, but 19 missed by over 1 eV, and the worst by 3.9 eV. Sorted afterwards, those with a face that is said to be made neutral by a partly filled plane, or with a warning of a field, did no better than predicting no change, and those with a gap of over 6 eV were about 1.2 eV off. The work and the dipole are unchecked. About a fifth of the library was added after this comparison: most of its magnets, ordered alloys and semimetals, every crystal of over 24 atoms, and those with Pr, Nd or a noble gas.", "properties": {"valence offset": {"bar": "missed, with a mean error in a change of 0.92 eV, against a bar of 0.35 and 1.76 for predicting no change", "least_change_taken_as_resolved": "0.95 eV"}, "conduction offset": {"bar": "missed, with a mean error in a change of 0.70 eV, against a bar of 0.35 and 1.42 for predicting no change", "least_change_taken_as_resolved": "0.95 eV"}}}, "warnings": ["Nothing tests how far the two crystals would react in time, or whether this interface could be grown. Other faces, endings or oxygen contents can give very different values."], "caution": "Some of these results are doubtful; see the notes after them.", "substrate": {"formula": "Bi2O3", "space_group": "P2_1/c", "lattice_lengths_A": [5.869, 8.058, 7.445], "face": "(010)", "cells_in_the_ending": 1, "outer_planes_before_relaxing": "BiO, BiO₂ at 1.3 Å, BiO₂ at 2.0 Å", "on_the_relaxed_bare_face": "each element's outermost atom lies at a depth of 0.0 Å for O and 0.1 Å for Bi", "hse06_gap_eV": 2.94, "r2scan_rvv10_gap_without_spin_orbit_coupling_eV": 2.6, "spin_orbit_coupling_included": true, "bare_ionisation_energy_eV": 5.73, "bare_electron_affinity_eV": 2.79}, "film": {"formula": "SrMg2Sb2", "space_group": "P-3m1", "lattice_lengths_A": [4.714, 4.714, 7.824], "face": "(10-11)", "cells_in_the_ending": 1, "outer_planes_before_relaxing": "Mg, SrSb at 0.9 Å, Sb at 1.3 Å, Mg at 2.1 Å", "on_the_relaxed_bare_face": "each element's outermost atom lies at a depth of 0.0 Å for Mg, 0.4 Å for Sb and 0.8 Å for Sr", "note": "The lattice lengths are the unstrained crystal's, and the bare levels the strained film's.", "hse06_gap_eV": 1.29, "r2scan_rvv10_gap_without_spin_orbit_coupling_eV": 1.3, "spin_orbit_coupling_included": true, "bare_ionisation_energy_eV": 3.77, "bare_electron_affinity_eV": 2.48}, "fit": "3 cells of SrMg₂Sb₂(10-11) on 3 of Bi₂O₃(010), with [01-1-1] along [10-1], in 121.0 Å² and 255 atoms; the film is strained by −0.2% and −2.9% in the plane and +0.8% along its normal", "values": {"valence_offset_eV": 2.17, "conduction_offset_eV": 0.53, "work_of_separation_J_per_m2": 0.72, "shortest_distance_across_A": 1.91, "interface_dipole_eV": 0.22, "alignment": "staggered (type II), with the lower conduction edge in Bi₂O₃ and the higher valence edge in SrMg₂Sb₂"}, "standard_errors": {}, "definitions": {"valence_offset_eV": "The film's valence edge less the substrate's.", "conduction_offset_eV": "The film's conduction edge less the substrate's.", "work_of_separation_J_per_m2": "The energy to part the interface into two relaxed slabs, with the film still strained.", "shortest_distance_across_A": "The shortest distance between an atom of the substrate and one of the film.", "interface_dipole_eV": "How far joining raises the film's levels against the substrate's, from where a common vacuum level puts them."}, "search": ["the learned potential PET-MAD, with D3's dispersion, relaxed 32 placings, and has a work of separation of 0.77 J/m² for this one", "Bi₂O₃ ends, before relaxing and in one cell of its face, in BiO, BiO₂ at 1.3 Å, BiO₂ at 2.0 Å", "SrMg₂Sb₂ ends, before relaxing and in one cell of its face, in Mg, SrSb at 0.9 Å, Sb at 1.3 Å, Mg at 2.1 Å"], "other_endings": [], "bonding": "shortest distance across 1.91 Å (Mg–O, the film's atom first); contacts within 1.17 times their covalent radii and 0.7 Å of both atoms' shortest: Mg–O 2.5 per nm² at 1.91–1.97 Å, Sr–O 1.7 per nm² at 2.49–2.52 Å, Sb–Bi 0.8 per nm² at 3.08 Å, Sr–Bi 0.8 per nm² at 3.83 Å", "structure": {"cell_A": [[8.741, 6.869, 0.0], [-8.868, 6.869, 0.0], [0.0, 0.0, 57.6]], "symbols": "O Bi O Bi O O Bi O Bi O O Bi O Bi O O Bi O Bi O O Bi O Bi O O Bi O Bi O O Bi O Bi O O Bi O Bi O O Bi O Bi O O Bi O Bi O O Bi O Bi O O Bi O Bi O O Bi O Bi O O Bi O Bi O O Bi O Bi O O Bi O Bi O O Bi O Bi O O Bi O Bi O O Bi O Bi O O Bi O Bi O O Bi O Bi O O Bi O Bi O O Bi O Bi O O Bi O Bi O O Bi O Bi O O Bi O Bi O O Bi O Bi O O Bi O Bi O O Bi O Bi O O Bi O Bi O Mg Sb Sr Sb Mg Mg Sb Sr Sb Mg Mg Sb Sr Sb Mg Mg Sb Sr Sb Mg Mg Sb Sr Sb Mg Mg Sb Sr Sb Mg Mg Sb Sr Sb Mg Mg Sb Sr Sb Mg Mg Sb Sr Sb Mg Mg Sb Sr Sb Mg Mg Sb Sr Sb Mg Mg Sb Sr Sb Mg Mg Sb Sr Sb Mg Mg Sb Sr Sb Mg Mg Sb Sr Sb Mg Mg Sb Sr Sb Mg Mg Sb Sr Sb Mg Mg Sb Sr Sb Mg Mg Sb Sr Sb Mg Mg Sb Sr Sb Mg Mg Sb Sr Sb Mg", "substrate_atoms": 150, "positions_from_the_learned_potential_A": [[-5.34, 4.81, 6.53], [-3.51, 5.8, 6.6], [0.39, 11.11, 7.59], [0.43, 8.69, 7.73], [-1.5, 6.9, 7.88], [-4.29, 6.76, 8.34], [2.34, 11.72, 8.36], [2.31, 9.38, 8.48], [-2.48, 7.73, 9.55], [-0.49, 8.89, 9.6], [0.86, 12.34, 10.55], [-1.04, 11.26, 10.65], [-4.91, 6.01, 11.75], [0.82, 8.4, 11.77], [2.92, 10.22, 11.88], [-0.18, 10.38, 12.39], [-6.81, 5.33, 12.51], [-1.09, 7.73, 12.52], [3.79, 9.38, 13.64], [1.84, 8.29, 13.76], [-5.46, 4.86, 14.54], [-3.52, 5.94, 14.66], [0.35, 11.16, 15.78], [0.49, 8.77, 15.8], [-1.61, 6.95, 15.91], [-4.38, 6.79, 16.42], [2.25, 11.84, 16.54], [2.4, 9.44, 16.55], [-2.48, 7.8, 17.67], [-0.53, 8.88, 17.79], [0.9, 12.32, 18.57], [-1.04, 11.23, 18.69], [-4.91, 6.01, 19.81], [0.82, 8.4, 19.82], [2.92, 10.22, 19.94], [-0.18, 10.38, 20.45], [-6.85, 5.32, 20.55], [-1.09, 7.73, 20.6], [3.84, 9.33, 21.67], [1.87, 8.3, 21.81], [-5.44, 4.77, 22.67], [-3.51, 5.92, 22.53], [0.55, 11.19, 23.87], [0.44, 8.86, 23.78], [-1.71, 6.97, 23.71], [-4.41, 6.76, 24.24], [-6.26, 4.97, 24.63], [2.27, 9.4, 24.7], [-2.67, 7.88, 25.43], [-0.59, 8.57, 25.67], [-2.47, 11.68, 6.53], [-0.63, 12.67, 6.6], [3.38, 4.24, 7.59], [-5.44, 8.69, 7.73], [-7.37, 6.9, 7.88], [7.45, 6.76, 8.34], [5.34, 4.85, 8.36], [-3.56, 9.38, 8.48], [0.52, 0.86, 9.55], [2.51, 2.02, 9.6], [3.86, 5.47, 10.55], [1.96, 4.39, 10.65], [6.83, 6.01, 11.75], [-5.05, 8.4, 11.77], [-2.95, 10.22, 11.88], [2.82, 3.51, 12.39], [4.93, 5.33, 12.51], [-6.96, 7.73, 12.52], [-2.08, 9.38, 13.64], [-4.03, 8.29, 13.76], [-2.59, 11.73, 14.54], [-0.65, 12.81, 14.66], [3.35, 4.29, 15.78], [-5.38, 8.77, 15.8], [-7.48, 6.95, 15.91], [7.36, 6.79, 16.42], [5.25, 4.97, 16.54], [-3.47, 9.44, 16.55], [0.52, 0.93, 17.67], [2.47, 2.01, 17.79], [3.9, 5.45, 18.57], [1.96, 4.36, 18.69], [6.83, 6.01, 19.81], [-5.05, 8.4, 19.82], [-2.95, 10.22, 19.94], [2.82, 3.51, 20.45], [4.94, 5.36, 20.53], [-6.95, 7.71, 20.62], [-2.07, 9.39, 21.67], [-4.03, 8.24, 21.81], [-2.51, 11.81, 22.8], [-0.58, 12.93, 23.22], [3.34, 4.29, 23.73], [-5.37, 8.8, 23.75], [-7.36, 6.94, 24.33], [7.43, 6.35, 25.12], [5.22, 4.98, 24.56], [-3.39, 9.53, 24.27], [1.22, 1.2, 26.2], [-5.6, 8.6, 25.99], [0.53, 4.81, 6.53], [2.36, 5.8, 6.6], [-2.49, 4.24, 7.59], [6.3, 8.69, 7.73], [4.37, 6.9, 7.88], [1.58, 6.76, 8.34], [-0.53, 4.85, 8.36], [-0.56, 2.51, 8.48], [3.39, 7.73, 9.55], [5.38, 8.89, 9.6], [-2.01, 5.47, 10.55], [-3.91, 4.39, 10.65], [0.96, 6.01, 11.75], [6.68, 8.4, 11.77], [0.05, 3.36, 11.88], [-3.05, 3.51, 12.39], [-0.94, 5.33, 12.51], [4.78, 7.73, 12.52], [0.92, 2.51, 13.64], [-1.03, 1.42, 13.76], [0.41, 4.86, 14.54], [2.35, 5.94, 14.66], [-2.52, 4.29, 15.78], [-2.38, 1.9, 15.8], [4.26, 6.95, 15.91], [1.49, 6.79, 16.42], [-0.62, 4.97, 16.54], [-0.47, 2.58, 16.55], [3.39, 7.8, 17.67], [5.34, 8.88, 17.79], [-1.97, 5.45, 18.57], [-3.91, 4.36, 18.69], [0.96, 6.01, 19.81], [6.68, 8.4, 19.82], [0.05, 3.36, 19.94], [-3.05, 3.51, 20.45], [-0.94, 5.33, 20.52], [4.74, 7.71, 20.49], [0.84, 2.46, 21.68], [-1.11, 1.53, 21.87], [0.42, 4.78, 22.73], [2.37, 5.93, 22.62], [-2.4, 4.34, 23.77], [-2.38, 2.29, 24.4], [4.25, 6.97, 23.83], [1.43, 6.82, 24.32], [-0.51, 5.27, 24.57], [-0.71, 3.02, 25.51], [3.28, 7.81, 25.57], [4.73, 9.47, 25.77], [-2.19, 8.13, 51.07], [-0.71, 5.85, 50.64], [1.68, 8.14, 50.26], [4.05, 5.85, 50.11], [-3.35, 5.85, 49.2], [-0.31, 5.85, 47.78], [1.15, 8.14, 46.96], [3.59, 5.86, 46.69], [-2.82, 5.86, 46.4], [-1.39, 8.16, 45.59], [1.59, 8.14, 44.12], [3.06, 5.87, 43.31], [-3.34, 5.86, 43.03], [-0.96, 8.14, 42.76], [0.51, 5.87, 41.94], [3.49, 5.85, 40.48], [-3.86, 5.87, 39.66], [-1.48, 8.15, 39.38], [0.94, 5.86, 39.11], [2.38, 8.16, 38.29], [-3.43, 5.85, 36.83], [-2.0, 8.16, 36.01], [0.43, 5.86, 35.74], [2.81, 8.14, 35.46], [-4.54, 8.16, 34.65], [-1.57, 8.14, 33.18], [-0.09, 5.87, 32.36], [2.29, 8.17, 32.12], [-4.12, 8.14, 31.8], [-2.62, 5.86, 30.95], [0.39, 5.88, 29.51], [1.92, 8.23, 28.86], [-4.7, 8.22, 28.3], [-2.13, 5.89, 28.13], [-0.48, 8.29, 27.56], [-2.15, 3.55, 51.07], [-0.66, 1.27, 50.64], [1.72, 3.56, 50.26], [-4.77, 8.14, 50.11], [5.43, 8.14, 49.2], [-0.27, 1.27, 47.78], [1.19, 3.56, 46.96], [-5.23, 8.14, 46.69], [5.96, 8.14, 46.4], [-1.35, 3.58, 45.59], [1.63, 3.56, 44.12], [-5.76, 8.16, 43.31], [5.44, 8.15, 43.03], [-0.92, 3.57, 42.76], [0.56, 1.29, 41.94], [-5.33, 8.14, 40.48], [4.92, 8.16, 39.66], [-1.44, 3.57, 39.38], [0.99, 1.28, 39.11], [2.42, 3.58, 38.29], [5.35, 8.14, 36.83], [-1.96, 3.58, 36.01], [0.47, 1.28, 35.74], [2.85, 3.57, 35.46], [-4.5, 3.58, 34.65], [-1.52, 3.56, 33.18], [-0.05, 1.29, 32.36], [2.3, 3.55, 32.05], [-4.08, 3.59, 31.81], [6.11, 8.15, 31.06], [0.33, 1.2, 29.58], [1.72, 3.54, 28.7], [-4.44, 3.53, 28.03], [6.55, 8.0, 28.33], [-0.87, 3.44, 27.45], [6.63, 5.84, 51.07], [-0.75, 10.43, 50.64], [-7.11, 5.85, 50.26], [4.01, 10.43, 50.11], [-3.39, 10.43, 49.2], [-0.35, 10.43, 47.78], [1.11, 12.72, 46.96], [3.55, 10.43, 46.69], [-2.87, 10.43, 46.4], [7.43, 5.87, 45.59], [-7.2, 5.85, 44.12], [3.02, 10.44, 43.31], [-3.38, 10.44, 43.03], [-1.0, 12.72, 42.76], [0.47, 10.45, 41.94], [3.45, 10.43, 40.48], [-3.9, 10.44, 39.66], [7.35, 5.86, 39.38], [0.9, 10.43, 39.11], [-6.41, 5.87, 38.29], [-3.47, 10.43, 36.83], [6.83, 5.87, 36.01], [0.38, 10.44, 35.74], [-5.98, 5.86, 35.46], [4.28, 5.87, 34.65], [7.26, 5.85, 33.18], [-0.13, 10.44, 32.36], [-6.49, 5.87, 32.03], [4.7, 5.84, 31.89], [-2.68, 10.43, 31.0], [0.29, 10.51, 29.5], [-7.07, 5.86, 28.32], [4.17, 5.77, 28.69], [-2.28, 10.42, 28.2], [-1.14, 12.68, 26.98]], "relaxed_positions_A": [[-5.34, 4.81, 6.53], [-3.51, 5.8, 6.6], [0.39, 11.11, 7.59], [0.43, 8.69, 7.73], [-1.5, 6.9, 7.88], [-4.29, 6.76, 8.34], [2.34, 11.72, 8.36], [2.31, 9.38, 8.48], [-2.48, 7.73, 9.55], [-0.49, 8.89, 9.6], [0.86, 12.34, 10.55], [-1.04, 11.26, 10.65], [-4.91, 6.01, 11.75], [0.82, 8.4, 11.77], [2.92, 10.22, 11.88], [-0.18, 10.38, 12.39], [-6.81, 5.33, 12.51], [-1.09, 7.73, 12.52], [3.79, 9.38, 13.64], [1.84, 8.29, 13.76], [-5.46, 4.86, 14.54], [-3.52, 5.94, 14.66], [0.35, 11.16, 15.78], [0.49, 8.77, 15.8], [-1.61, 6.95, 15.91], [-4.38, 6.79, 16.42], [2.25, 11.84, 16.54], [2.4, 9.44, 16.55], [-2.48, 7.8, 17.67], [-0.53, 8.88, 17.79], [0.9, 12.32, 18.57], [-1.04, 11.23, 18.69], [-4.91, 6.01, 19.81], [0.82, 8.4, 19.82], [2.92, 10.22, 19.94], [-0.18, 10.38, 20.45], [-6.84, 5.31, 20.55], [-1.09, 7.73, 20.59], [3.84, 9.31, 21.68], [1.87, 8.31, 21.78], [-5.45, 4.75, 22.64], [-3.51, 5.9, 22.51], [0.55, 11.19, 23.88], [0.44, 8.85, 23.77], [-1.75, 6.98, 23.68], [-4.43, 6.75, 24.2], [-6.24, 4.97, 24.62], [2.27, 9.38, 24.66], [-2.69, 7.9, 25.43], [-0.58, 8.52, 25.64], [-2.47, 11.68, 6.53], [-0.63, 12.67, 6.6], [3.38, 4.24, 7.59], [-5.44, 8.69, 7.73], [-7.37, 6.9, 7.88], [7.45, 6.76, 8.34], [5.34, 4.85, 8.36], [-3.56, 9.38, 8.48], [0.52, 0.86, 9.55], [2.51, 2.02, 9.6], [3.86, 5.47, 10.55], [1.96, 4.39, 10.65], [6.83, 6.01, 11.75], [-5.05, 8.4, 11.77], [-2.95, 10.22, 11.88], [2.82, 3.51, 12.39], [4.93, 5.33, 12.51], [-6.96, 7.73, 12.52], [-2.08, 9.38, 13.64], [-4.03, 8.29, 13.76], [-2.59, 11.73, 14.54], [-0.65, 12.81, 14.66], [3.35, 4.29, 15.78], [-5.38, 8.77, 15.8], [-7.48, 6.95, 15.91], [7.36, 6.79, 16.42], [5.25, 4.97, 16.54], [-3.47, 9.44, 16.55], [0.52, 0.93, 17.67], [2.47, 2.01, 17.79], [3.9, 5.45, 18.57], [1.96, 4.36, 18.69], [6.83, 6.01, 19.81], [-5.05, 8.4, 19.82], [-2.95, 10.22, 19.94], [2.82, 3.51, 20.45], [4.95, 5.35, 20.54], [-6.96, 7.72, 20.59], [-2.09, 9.38, 21.69], [-4.05, 8.25, 21.78], [-2.52, 11.81, 22.76], [-0.57, 12.91, 23.21], [3.32, 4.3, 23.72], [-5.39, 8.77, 23.75], [-7.34, 6.92, 24.3], [7.44, 6.35, 25.08], [5.21, 4.97, 24.53], [-3.4, 9.52, 24.21], [1.24, 1.17, 26.22], [-5.56, 8.56, 25.98], [0.53, 4.81, 6.53], [2.36, 5.8, 6.6], [-2.49, 4.24, 7.59], [6.3, 8.69, 7.73], [4.37, 6.9, 7.88], [1.58, 6.76, 8.34], [-0.53, 4.85, 8.36], [-0.56, 2.51, 8.48], [3.39, 7.73, 9.55], [5.38, 8.89, 9.6], [-2.01, 5.47, 10.55], [-3.91, 4.39, 10.65], [0.96, 6.01, 11.75], [6.68, 8.4, 11.77], [0.05, 3.36, 11.88], [-3.05, 3.51, 12.39], [-0.94, 5.33, 12.51], [4.78, 7.73, 12.52], [0.92, 2.51, 13.64], [-1.03, 1.42, 13.76], [0.41, 4.86, 14.54], [2.35, 5.94, 14.66], [-2.52, 4.29, 15.78], [-2.38, 1.9, 15.8], [4.26, 6.95, 15.91], [1.49, 6.79, 16.42], [-0.62, 4.97, 16.54], [-0.47, 2.58, 16.55], [3.39, 7.8, 17.67], [5.34, 8.88, 17.79], [-1.97, 5.45, 18.57], [-3.91, 4.36, 18.69], [0.96, 6.01, 19.81], [6.68, 8.4, 19.82], [0.05, 3.36, 19.94], [-3.05, 3.51, 20.45], [-0.94, 5.32, 20.53], [4.74, 7.72, 20.46], [0.83, 2.45, 21.69], [-1.12, 1.54, 21.84], [0.4, 4.79, 22.69], [2.37, 5.92, 22.61], [-2.43, 4.35, 23.75], [-2.39, 2.3, 24.41], [4.23, 6.96, 23.79], [1.43, 6.82, 24.3], [-0.54, 5.28, 24.55], [-0.74, 3.06, 25.5], [3.28, 7.8, 25.56], [4.71, 9.49, 25.76], [-2.19, 8.11, 51.07], [-0.71, 5.83, 50.64], [1.67, 8.12, 50.27], [4.05, 5.83, 50.11], [-3.36, 5.84, 49.2], [-0.31, 5.83, 47.78], [1.15, 8.12, 46.96], [3.59, 5.84, 46.69], [-2.83, 5.84, 46.41], [-1.4, 8.14, 45.59], [1.58, 8.12, 44.13], [3.06, 5.85, 43.31], [-3.34, 5.84, 43.03], [-0.96, 8.13, 42.76], [0.51, 5.85, 41.95], [3.49, 5.83, 40.48], [-3.86, 5.85, 39.66], [-1.48, 8.13, 39.39], [0.94, 5.84, 39.11], [2.37, 8.14, 38.3], [-3.43, 5.83, 36.83], [-2.0, 8.14, 36.02], [0.42, 5.84, 35.74], [2.8, 8.13, 35.46], [-4.55, 8.14, 34.65], [-1.57, 8.12, 33.18], [-0.1, 5.85, 32.37], [2.3, 8.15, 32.13], [-4.12, 8.12, 31.79], [-2.62, 5.85, 30.96], [0.4, 5.86, 29.55], [1.94, 8.22, 28.85], [-4.68, 8.19, 28.31], [-2.1, 5.88, 28.12], [-0.45, 8.25, 27.53], [-2.15, 3.53, 51.07], [-0.67, 1.25, 50.64], [1.71, 3.54, 50.27], [-4.78, 8.12, 50.11], [5.43, 8.12, 49.2], [-0.27, 1.25, 47.78], [1.19, 3.54, 46.96], [-5.24, 8.13, 46.69], [5.96, 8.13, 46.41], [-1.35, 3.56, 45.59], [1.63, 3.54, 44.13], [-5.77, 8.14, 43.31], [5.44, 8.13, 43.03], [-0.92, 3.55, 42.76], [0.55, 1.27, 41.95], [-5.34, 8.12, 40.48], [4.92, 8.14, 39.66], [-1.44, 3.55, 39.39], [0.98, 1.26, 39.11], [2.41, 3.56, 38.3], [5.35, 8.12, 36.83], [-1.96, 3.56, 36.02], [0.46, 1.26, 35.74], [2.85, 3.55, 35.46], [-4.51, 3.56, 34.65], [-1.53, 3.54, 33.18], [-0.05, 1.27, 32.37], [2.31, 3.53, 32.08], [-4.07, 3.57, 31.78], [6.11, 8.13, 31.04], [0.36, 1.17, 29.59], [1.74, 3.52, 28.67], [-4.42, 3.53, 28.05], [6.58, 7.98, 28.29], [-0.85, 3.44, 27.43], [6.63, 5.82, 51.07], [-0.75, 10.41, 50.64], [-7.11, 5.83, 50.27], [4.01, 10.41, 50.11], [-3.4, 10.41, 49.2], [-0.35, 10.41, 47.78], [1.11, 12.7, 46.96], [3.55, 10.42, 46.69], [-2.87, 10.41, 46.41], [7.43, 5.85, 45.59], [-7.2, 5.83, 44.13], [3.01, 10.43, 43.31], [-3.39, 10.42, 43.03], [-1.01, 12.7, 42.76], [0.47, 10.43, 41.95], [3.45, 10.41, 40.48], [-3.91, 10.43, 39.66], [7.34, 5.84, 39.39], [0.9, 10.41, 39.11], [-6.41, 5.85, 38.3], [-3.47, 10.41, 36.83], [6.82, 5.85, 36.02], [0.38, 10.42, 35.74], [-5.98, 5.84, 35.46], [4.28, 5.85, 34.65], [7.26, 5.83, 33.18], [-0.14, 10.43, 32.37], [-6.48, 5.84, 32.1], [4.71, 5.82, 31.87], [-2.68, 10.41, 30.99], [0.28, 10.49, 29.52], [-7.06, 5.83, 28.29], [4.19, 5.76, 28.67], [-2.26, 10.39, 28.15], [-1.14, 12.65, 26.93]], "largest_force_eV_per_A": 0.074}, "notes_on_the_results": {"warnings": ["The comparison with measurements had no search of the whole zone, and took every spin–orbit shift from r²SCAN, so it doesn't test how the edges of Bi₂O₃ are found here."]}, "run_times": ["structure search with the learned potential PET-MAD and D3 (255 atoms): 873 s on 16 vCPUs (AMD EPYC).", "r²SCAN+rVV10 potentials and edges of a bulk crystal in our DFT code, 2 runs (5 to 20 atoms): 6 to 8 s each on 16 vCPUs (AMD EPYC).", "HSE06 band edges of a bulk crystal in our DFT code (20 atoms): 19 s on 60 vCPUs (Intel Xeon).", "HSE06 band edges of a bulk crystal in our DFT code (5 atoms): 12 s on 16 vCPUs (AMD EPYC).", "r²SCAN+rVV10 relaxation of a slab in our DFT code, 3 runs (105 to 255 atoms): 165 to 2,221 s each on 16 vCPUs (Intel Xeon).", "r²SCAN+rVV10 single point of a slab in our DFT code, 3 runs (105 to 255 atoms): 61 to 402 s each on 16 vCPUs (Intel Xeon).", "HSE06 band edges of Bi₂O₃, at listed points and over the zone, in our DFT code (20 atoms): 18 s on 16 vCPUs (AMD EPYC).", "HSE06 band edges of Bi₂O₃ over the zone, without and with spin–orbit coupling, each started from r²SCAN, in our DFT code (20 atoms): 169 s on 16 vCPUs (Intel Xeon).", "HSE06 band edges of SrMg₂Sb₂, at listed points and over the zone, in our DFT code (5 atoms): 20 s on 16 vCPUs (Intel Xeon)."]}